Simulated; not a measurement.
{"material": "P4₂/mnm TiO₂(110) on R3m RbIO₃(11-20)", "family": "junctions of semiconductors and insulators", "design": {"substrate": "RbIO3", "film": "TiO2", "fit": 1}, "method": "One abrupt interface between two stoichiometric slabs in vacuum, at 0 K, with the film strained to the substrate. Indices are on the axes of each space group's standard setting. Each crystal was relaxed beforehand in r²SCAN+rVV10 in VASP. The learned potential PET-MAD ranked its faces and endings, and with D3 chose the arrangement, and but for magnetic metals and some other magnets set the film's thinning and inner displacements and each slab's far face, which DFT holds as they are. r²SCAN+rVV10 in our DFT code (PAW, 480 eV, dipole correction) relaxed up to 6 Å on each side of the interface, and the same atoms of each slab alone, for up to three pairs of endings. The values are those of the pair with the highest work of separation less the cost of its two cuts, which is the potential's less what the bare slabs gain in DFT. Band edges are those of the unstrained bulk crystals in HSE06, plus any spin–orbit shift from r²SCAN in VASP, lined up by the atoms' potentials in each slab's middle, and followed to the interface along any field there.", "check_against_measurements": {"summary": "The valence offsets were compared with published measurements on 103 pairs, whatever face was measured, and the conduction offsets on 40, many of them derived from measured gaps. They were 0.91 and 0.93 eV off (root mean square). Half of the valence offsets were within 0.38 eV, but 19 missed by over 1 eV, and the worst by 3.9 eV. Sorted afterwards, those with a face that is said to be made neutral by a partly filled plane, or with a warning of a field, did no better than predicting no change, and those with a gap of over 6 eV were about 1.2 eV off. The work and the dipole are unchecked. About a fifth of the library was added after this comparison: most of its magnets, ordered alloys and semimetals, every crystal of over 24 atoms, and those with Pr, Nd or a noble gas.", "properties": {"valence offset": {"bar": "missed, with a mean error in a change of 0.92 eV, against a bar of 0.35 and 1.76 for predicting no change", "least_change_taken_as_resolved": "0.95 eV"}, "conduction offset": {"bar": "missed, with a mean error in a change of 0.70 eV, against a bar of 0.35 and 1.42 for predicting no change", "least_change_taken_as_resolved": "0.95 eV"}}}, "warnings": ["Nothing tests how far the two crystals would react in time, or whether this interface could be grown. Other faces, endings or oxygen contents can give very different values."], "substrate": {"formula": "RbIO3", "space_group": "R3m", "lattice_lengths_A": [6.315, 6.315, 7.751], "face": "(11-20)", "cells_in_the_ending": 1, "outer_planes_before_relaxing": "O, RbIO at 1.4 Å, O at 2.8 Å", "on_the_relaxed_bare_face": "each element's outermost atom lies at a depth of 0.0 Å for O, 1.1 Å for I and 1.2 Å for Rb", "hse06_gap_eV": 3.59, "r2scan_rvv10_gap_without_spin_orbit_coupling_eV": 3.05, "spin_orbit_coupling_included": true, "bare_ionisation_energy_eV": 6.67, "bare_electron_affinity_eV": 3.09}, "film": {"formula": "TiO2", "space_group": "P4_2/mnm", "lattice_lengths_A": [4.587, 4.587, 2.957], "face": "(110)", "cells_in_the_ending": 1, "outer_planes_before_relaxing": "O, Ti₂O₂ at 1.3 Å, O at 2.5 Å", "on_the_relaxed_bare_face": "each element's outermost atom lies at a depth of 0.0 Å for O and 1.1 Å for Ti", "note": "The lattice lengths are the unstrained crystal's, and the bare levels the strained film's.", "hse06_gap_eV": 3.37, "r2scan_rvv10_gap_without_spin_orbit_coupling_eV": 2.21, "spin_orbit_coupling_included": false, "bare_ionisation_energy_eV": 8.07, "bare_electron_affinity_eV": 4.7}, "fit": "3 cells of TiO₂(110) on 2 of RbIO₃(11-20), with [1-10] along [1-102], in 56.5 Å² and 168 atoms; the film is strained by +0.7% and −2.5% in the plane and −0.1% along its normal", "values": {"valence_offset_eV": 0.2, "conduction_offset_eV": -0.02, "work_of_separation_J_per_m2": 0.99, "shortest_distance_across_A": 2.05, "interface_dipole_eV": 1.6, "alignment": "between types I and II, as the two conduction edges are nearly level"}, "standard_errors": {}, "definitions": {"valence_offset_eV": "The film's valence edge less the substrate's.", "conduction_offset_eV": "The film's conduction edge less the substrate's.", "work_of_separation_J_per_m2": "The energy to part the interface into two relaxed slabs, with the film still strained.", "shortest_distance_across_A": "The shortest distance between an atom of the substrate and one of the film.", "interface_dipole_eV": "How far joining raises the film's levels against the substrate's, from where a common vacuum level puts them."}, "search": ["the learned potential PET-MAD, with D3's dispersion, relaxed 32 placings, and has a work of separation of 1.08 J/m² for this one", "RbIO₃ ends, before relaxing and in one cell of its face, in O, RbIO at 1.4 Å, O at 2.8 Å", "TiO₂ ends, before relaxing and in one cell of its face, in O, Ti₂O₂ at 1.3 Å, O at 2.5 Å"], "other_endings": [], "bonding": "shortest distance across 2.05 Å (Ti–O, the film's atom first); contacts within 1.17 times their covalent radii and 0.7 Å of both atoms' shortest: Ti–O 3.5 per nm² at 2.05–2.07 Å, O–Rb 7.1 per nm² at 2.69–3.34 Å, Ti–Rb 1.8 per nm² at 3.61 Å", "structure": {"cell_A": [[0.013, 6.324, 0.0], [-8.937, 0.0, 0.0], [0.0, 0.0, 51.2]], "symbols": "O Rb I O O O Rb I O O O Rb I O O O Rb I O O O Rb I O O O Rb I O O O Rb I O O O Rb I O O O Rb I O O O Rb I O O O Rb I O O O Rb I O O O Ti Ti O O O O Ti Ti O O O O Ti Ti O O O O Ti Ti O O O O Ti Ti O O O O Ti Ti O O O O Ti Ti O O O O Ti Ti O O O O Ti Ti O O O O Ti Ti O O O O Ti Ti O O O O Ti Ti O O O O Ti Ti O O O O Ti Ti O O O O Ti Ti O O O O Ti Ti O O O O Ti Ti O O O O Ti Ti O O O", "substrate_atoms": 60, "positions_from_the_learned_potential_A": [[-2.19, 1.74, 6.71], [-4.43, 3.22, 7.92], [-2.14, 0.27, 7.77], [-0.33, 6.24, 7.84], [-2.37, 1.08, 9.39], [-2.3, 4.35, 9.56], [-4.49, 6.26, 11.01], [-2.17, 3.22, 11.0], [-0.35, 2.99, 10.99], [-2.32, 4.41, 12.38], [-2.33, 1.25, 12.78], [-4.46, 3.16, 14.16], [-2.18, 0.08, 14.16], [-0.36, 6.19, 14.16], [-2.33, 1.25, 15.54], [-2.32, 4.41, 15.94], [-4.47, 0.0, 17.31], [-2.17, 3.24, 17.31], [-0.37, 3.03, 17.31], [-2.32, 4.41, 18.69], [-2.33, 1.25, 19.09], [-4.46, 3.15, 20.42], [-2.14, 0.06, 20.47], [-0.32, 6.09, 20.39], [-2.15, 1.24, 21.88], [-2.44, 4.35, 22.23], [-4.43, 0.02, 23.54], [-2.21, 3.29, 23.7], [-0.41, 3.5, 23.86], [-2.79, 4.55, 24.93], [-6.66, 1.74, 6.71], [-8.9, 3.22, 7.92], [-6.61, 0.27, 7.77], [-4.8, 6.24, 7.84], [-6.84, 1.08, 9.39], [-6.77, 4.35, 9.56], [-0.02, 6.26, 11.01], [-6.64, 3.22, 11.0], [-4.82, 2.99, 10.99], [-6.79, 4.41, 12.38], [-6.79, 1.25, 12.78], [-8.93, 3.16, 14.16], [-6.65, 0.08, 14.16], [-4.83, 6.19, 14.16], [-6.79, 1.25, 15.54], [-6.79, 4.41, 15.94], [-8.94, 0.0, 17.31], [-6.64, 3.24, 17.31], [-4.84, 3.03, 17.31], [-6.79, 4.41, 18.69], [-6.79, 1.25, 19.09], [-8.93, 3.14, 20.53], [-6.65, 0.08, 20.49], [-4.81, 6.24, 20.53], [-6.9, 1.24, 21.89], [-6.83, 4.32, 22.33], [-8.89, 6.26, 23.52], [-6.44, 3.19, 23.71], [-4.73, 2.82, 23.26], [-6.11, 4.53, 24.94], [-8.91, 4.57, 44.49], [-8.92, 1.41, 42.99], [-1.45, 4.57, 43.43], [-1.48, 0.22, 43.33], [-1.47, 2.6, 43.32], [-8.92, 4.57, 41.94], [-8.93, 1.41, 41.2], [-8.92, 4.57, 40.09], [-1.48, 1.4, 39.83], [-1.48, 3.3, 39.98], [-1.47, 5.83, 39.97], [-8.93, 1.41, 38.67], [-8.92, 4.57, 37.98], [-8.93, 1.41, 36.7], [-1.47, 4.57, 36.7], [-1.48, 0.17, 36.7], [-1.48, 2.64, 36.7], [-8.92, 4.57, 35.43], [-8.93, 1.41, 34.74], [-8.92, 4.57, 33.46], [-1.48, 1.41, 33.46], [-1.48, 3.33, 33.46], [-1.47, 5.81, 33.46], [-8.93, 1.41, 32.19], [-8.92, 4.57, 31.49], [-8.93, 1.41, 30.16], [-1.54, 4.58, 30.33], [-1.48, 0.16, 30.22], [-1.48, 2.66, 30.21], [-8.92, 4.57, 29.01], [-8.92, 1.39, 28.28], [-8.9, 4.52, 27.27], [-1.38, 1.38, 26.89], [-1.44, 3.33, 26.95], [-1.41, 5.76, 26.9], [-8.89, 1.39, 25.76], [-2.95, 4.57, 44.49], [-2.97, 1.41, 42.99], [-4.43, 4.57, 43.43], [-4.45, 0.22, 43.33], [-4.45, 2.6, 43.32], [-2.96, 4.57, 41.94], [-2.97, 1.41, 41.2], [-2.96, 4.57, 40.09], [-4.46, 1.4, 39.83], [-4.45, 3.3, 39.98], [-4.45, 5.83, 39.97], [-2.97, 1.41, 38.67], [-2.96, 4.57, 37.98], [-2.97, 1.41, 36.7], [-4.45, 4.57, 36.7], [-4.46, 0.17, 36.7], [-4.46, 2.64, 36.7], [-2.96, 4.57, 35.43], [-2.97, 1.41, 34.74], [-2.96, 4.57, 33.46], [-4.46, 1.41, 33.46], [-4.45, 3.33, 33.46], [-4.45, 5.81, 33.46], [-2.97, 1.41, 32.19], [-2.96, 4.57, 31.49], [-2.97, 1.42, 30.16], [-4.46, 4.58, 30.12], [-4.46, 0.15, 30.24], [-4.46, 2.66, 30.21], [-2.96, 4.59, 28.92], [-2.99, 1.37, 28.26], [-2.93, 4.57, 26.96], [-4.35, 1.42, 26.86], [-4.44, 3.34, 26.93], [-4.45, 5.78, 26.81], [-2.91, 1.43, 25.71], [-5.93, 4.57, 44.49], [-5.94, 1.41, 42.99], [-7.41, 4.57, 43.43], [-7.43, 0.22, 43.33], [-7.43, 2.6, 43.32], [-5.94, 4.57, 41.94], [-5.95, 1.41, 41.2], [-5.94, 4.57, 40.09], [-7.44, 1.4, 39.83], [-7.43, 3.3, 39.98], [-7.43, 5.83, 39.97], [-5.95, 1.41, 38.67], [-5.94, 4.57, 37.98], [-5.95, 1.41, 36.7], [-7.43, 4.57, 36.7], [-7.44, 0.17, 36.7], [-7.44, 2.64, 36.7], [-5.94, 4.57, 35.43], [-5.95, 1.41, 34.74], [-5.94, 4.57, 33.46], [-7.44, 1.41, 33.46], [-7.43, 3.33, 33.46], [-7.43, 5.81, 33.46], [-5.95, 1.41, 32.19], [-5.94, 4.57, 31.49], [-5.95, 1.4, 30.14], [-7.4, 4.57, 30.36], [-7.44, 0.16, 30.22], [-7.43, 2.66, 30.2], [-5.94, 4.58, 28.91], [-5.93, 1.37, 28.25], [-5.94, 4.57, 26.99], [-7.36, 1.38, 26.87], [-7.45, 3.33, 26.95], [-7.46, 5.76, 26.9], [-5.94, 1.46, 25.69]], "relaxed_positions_A": [[-2.19, 1.74, 6.71], [-4.43, 3.22, 7.92], [-2.14, 0.27, 7.77], [-0.33, 6.24, 7.84], [-2.37, 1.08, 9.39], [-2.3, 4.35, 9.56], [-4.49, 6.26, 11.01], [-2.17, 3.22, 11.0], [-0.35, 2.99, 10.99], [-2.32, 4.41, 12.38], [-2.33, 1.25, 12.78], [-4.46, 3.16, 14.16], [-2.18, 0.08, 14.16], [-0.36, 6.19, 14.16], [-2.33, 1.25, 15.54], [-2.32, 4.41, 15.94], [-4.47, 0.0, 17.31], [-2.17, 3.24, 17.31], [-0.37, 3.03, 17.31], [-2.32, 4.41, 18.69], [-2.33, 1.25, 19.09], [-4.46, 3.16, 20.42], [-2.15, 0.08, 20.47], [-0.34, 6.11, 20.4], [-2.16, 1.25, 21.86], [-2.42, 4.37, 22.25], [-4.42, 0.03, 23.53], [-2.21, 3.31, 23.71], [-0.42, 3.51, 23.86], [-2.78, 4.56, 24.93], [-6.66, 1.74, 6.71], [-8.9, 3.22, 7.92], [-6.61, 0.27, 7.77], [-4.8, 6.24, 7.84], [-6.84, 1.08, 9.39], [-6.77, 4.35, 9.56], [-0.02, 6.26, 11.01], [-6.64, 3.22, 11.0], [-4.82, 2.99, 10.99], [-6.79, 4.41, 12.38], [-6.79, 1.25, 12.78], [-8.93, 3.16, 14.16], [-6.65, 0.08, 14.16], [-4.83, 6.19, 14.16], [-6.79, 1.25, 15.54], [-6.79, 4.41, 15.94], [-8.94, 0.0, 17.31], [-6.64, 3.24, 17.31], [-4.84, 3.03, 17.31], [-6.79, 4.41, 18.69], [-6.79, 1.25, 19.09], [-8.92, 3.16, 20.52], [-6.65, 0.09, 20.49], [-4.83, 6.25, 20.52], [-6.89, 1.25, 21.87], [-6.82, 4.34, 22.35], [-8.89, 6.27, 23.51], [-6.44, 3.21, 23.72], [-4.74, 2.83, 23.26], [-6.1, 4.54, 24.94], [-8.9, 4.56, 44.49], [-8.91, 1.4, 42.99], [-1.44, 4.56, 43.44], [-1.46, 0.21, 43.34], [-1.46, 2.59, 43.33], [-8.91, 4.57, 41.94], [-8.91, 1.4, 41.21], [-8.9, 4.56, 40.1], [-1.47, 1.4, 39.84], [-1.46, 3.3, 39.99], [-1.46, 5.83, 39.98], [-8.91, 1.4, 38.68], [-8.91, 4.56, 37.99], [-8.91, 1.4, 36.71], [-1.46, 4.56, 36.71], [-1.47, 0.16, 36.71], [-1.47, 2.64, 36.71], [-8.91, 4.56, 35.44], [-8.91, 1.4, 34.74], [-8.91, 4.56, 33.47], [-1.47, 1.4, 33.47], [-1.46, 3.32, 33.47], [-1.46, 5.8, 33.47], [-8.91, 1.4, 32.2], [-8.91, 4.56, 31.5], [-8.91, 1.4, 30.17], [-1.5, 4.57, 30.33], [-1.47, 0.15, 30.24], [-1.47, 2.65, 30.22], [-8.9, 4.57, 29.01], [-8.91, 1.39, 28.29], [-8.9, 4.52, 27.26], [-1.42, 1.38, 26.89], [-1.44, 3.33, 26.96], [-1.4, 5.76, 26.91], [-8.9, 1.39, 25.77], [-2.94, 4.56, 44.49], [-2.95, 1.4, 42.99], [-4.42, 4.56, 43.44], [-4.44, 0.21, 43.34], [-4.44, 2.59, 43.33], [-2.95, 4.57, 41.94], [-2.96, 1.4, 41.21], [-2.95, 4.56, 40.1], [-4.45, 1.4, 39.84], [-4.44, 3.3, 39.99], [-4.44, 5.83, 39.98], [-2.96, 1.4, 38.68], [-2.95, 4.56, 37.99], [-2.96, 1.4, 36.71], [-4.44, 4.56, 36.71], [-4.45, 0.16, 36.71], [-4.44, 2.64, 36.71], [-2.95, 4.56, 35.44], [-2.96, 1.4, 34.74], [-2.95, 4.56, 33.47], [-4.45, 1.4, 33.47], [-4.44, 3.32, 33.47], [-4.44, 5.8, 33.47], [-2.96, 1.4, 32.2], [-2.95, 4.56, 31.5], [-2.95, 1.4, 30.17], [-4.44, 4.56, 30.16], [-4.45, 0.15, 30.24], [-4.44, 2.66, 30.22], [-2.95, 4.58, 28.92], [-2.97, 1.37, 28.27], [-2.92, 4.57, 26.98], [-4.4, 1.42, 26.87], [-4.43, 3.35, 26.94], [-4.44, 5.78, 26.82], [-2.92, 1.43, 25.73], [-5.92, 4.56, 44.49], [-5.93, 1.4, 42.99], [-7.4, 4.56, 43.44], [-7.42, 0.21, 43.34], [-7.42, 2.59, 43.33], [-5.93, 4.57, 41.94], [-5.94, 1.4, 41.21], [-5.93, 4.56, 40.1], [-7.42, 1.4, 39.84], [-7.42, 3.3, 39.99], [-7.42, 5.83, 39.98], [-5.94, 1.4, 38.68], [-5.93, 4.56, 37.99], [-5.94, 1.4, 36.71], [-7.42, 4.56, 36.71], [-7.43, 0.16, 36.71], [-7.42, 2.64, 36.71], [-5.93, 4.56, 35.44], [-5.94, 1.4, 34.74], [-5.93, 4.56, 33.47], [-7.42, 1.4, 33.47], [-7.42, 3.32, 33.47], [-7.42, 5.8, 33.47], [-5.94, 1.4, 32.2], [-5.93, 4.56, 31.5], [-5.93, 1.4, 30.16], [-7.38, 4.57, 30.35], [-7.42, 0.15, 30.23], [-7.42, 2.65, 30.22], [-5.93, 4.58, 28.92], [-5.92, 1.36, 28.26], [-5.93, 4.57, 27.0], [-7.4, 1.38, 26.88], [-7.44, 3.33, 26.95], [-7.46, 5.76, 26.9], [-5.94, 1.45, 25.7]], "largest_force_eV_per_A": 0.041}, "run_times": ["structure search with the learned potential PET-MAD and D3 (168 atoms): 403 s on 16 vCPUs (AMD EPYC).", "r²SCAN+rVV10 potentials and edges of a bulk crystal in our DFT code, 2 runs (5 to 6 atoms): 4 to 5 s each on 16 vCPUs (AMD EPYC).", "HSE06 band edges of a bulk crystal in our DFT code, 2 runs (5 to 6 atoms): 6 to 7 s each on 16 vCPUs (AMD EPYC).", "r²SCAN+rVV10 relaxation of a slab in our DFT code, 3 runs (60 to 168 atoms): 64 to 734 s each on 16 vCPUs (Intel Xeon).", "r²SCAN+rVV10 single point of a slab in our DFT code, 3 runs (60 to 168 atoms): 57 to 270 s each on 16 vCPUs (Intel Xeon)."]}